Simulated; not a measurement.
{"material": "Pm-3m SrZrO₃(110) on C2/m BaBiO₃(10-1)", "family": "junctions of semiconductors and insulators", "design": {"substrate": "BaBiO3", "film": "SrZrO3 Pm-3m", "fit": 1}, "method": "One abrupt interface between two stoichiometric slabs in vacuum, at 0 K, with the film strained to the substrate. Indices are on the axes of each space group's standard setting. Each crystal was relaxed beforehand in r²SCAN+rVV10 in VASP. The learned potential PET-MAD ranked its faces and endings, and with D3 chose the arrangement, and but for magnetic metals and some other magnets set the film's thinning and inner displacements and each slab's far face, which DFT holds as they are. r²SCAN+rVV10 in our DFT code (PAW, 480 eV, dipole correction) relaxed up to 6 Å on each side of the interface, and the same atoms of each slab alone, for up to three pairs of endings. The values are those of the pair with the highest work of separation less the cost of its two cuts, which is the potential's less what the bare slabs gain in DFT. Band edges are those of the unstrained bulk crystals in HSE06, plus any spin–orbit shift from r²SCAN in VASP, lined up by the atoms' potentials in each slab's middle, and followed to the interface along any field there.", "check_against_measurements": {"summary": "The valence offsets were compared with published measurements on 103 pairs, whatever face was measured, and the conduction offsets on 40, many of them derived from measured gaps. They were 0.91 and 0.93 eV off (root mean square). Half of the valence offsets were within 0.38 eV, but 19 missed by over 1 eV, and the worst by 3.9 eV. Sorted afterwards, those with a face that is said to be made neutral by a partly filled plane, or with a warning of a field, did no better than predicting no change, and those with a gap of over 6 eV were about 1.2 eV off. The work and the dipole are unchecked. About a fifth of the library was added after this comparison: most of its magnets, ordered alloys and semimetals, every crystal of over 24 atoms, and those with Pr, Nd or a noble gas.", "properties": {"valence offset": {"bar": "missed, with a mean error in a change of 0.92 eV, against a bar of 0.35 and 1.76 for predicting no change", "least_change_taken_as_resolved": "0.95 eV"}, "conduction offset": {"bar": "missed, with a mean error in a change of 0.70 eV, against a bar of 0.35 and 1.42 for predicting no change", "least_change_taken_as_resolved": "0.95 eV"}}}, "known_limit": "Our DFT code often warns that a k-mesh, which is shifted off Γ, lacks the crystal's symmetry. For 107 bulk crystals with that warning, the HSE06 gaps were within 0.1 eV of VASP's. Its effect on the slabs is untested.", "warnings": ["Spin–orbit coupling may close or invert BaBiO₃'s gap, which these edges don't allow for, so they may be out by a few tenths of an eV.", "Nothing tests how far the two crystals would react in time, or whether this interface could be grown. Other faces, endings or oxygen contents can give very different values."], "caution": "Some of these results are doubtful; see the notes after them.", "substrate": {"formula": "BaBiO3", "space_group": "C2/m", "lattice_lengths_A": [10.615, 6.133, 6.196], "face": "(10-1)", "cells_in_the_ending": 1, "outer_planes_before_relaxing": "O₂, O at 1.2 Å, Ba₂Bi₂ at 1.6 Å, O at 2.1 Å (the cut goes through a plane of O₄, and leaves it partly filled, with O₂)", "on_the_relaxed_bare_face": "each element's outermost atom lies at a depth of 0.0 Å for O, 0.8 Å for Bi and 1.0 Å for Ba", "hse06_gap_eV": 0.59, "r2scan_rvv10_gap_without_spin_orbit_coupling_eV": 0.24, "spin_orbit_coupling_included": true, "bare_ionisation_energy_eV": 5.19, "bare_electron_affinity_eV": 4.6}, "film": {"formula": "SrZrO3", "space_group": "Pm-3m", "lattice_lengths_A": [4.14, 4.14, 4.14], "face": "(110)", "cells_in_the_ending": 1, "outer_planes_before_relaxing": "O, SrZrO at 1.5 Å, O₂ at 2.9 Å (the cut goes through a plane of O₂, and leaves it partly filled, with O)", "on_the_relaxed_bare_face": "each element's outermost atom lies at a depth of 0.0 Å for O, 0.9 Å for Sr and 1.2 Å for Zr", "note": "The lattice lengths are the unstrained crystal's, and the bare levels the strained film's.", "hse06_gap_eV": 4.85, "r2scan_rvv10_gap_without_spin_orbit_coupling_eV": 3.9, "spin_orbit_coupling_included": true, "bare_ionisation_energy_eV": 7.1, "bare_electron_affinity_eV": 2.25}, "fit": "2 cells of SrZrO₃(110) on 1 of BaBiO₃(10-1), with [1-10] along [010], in 53.1 Å² and 150 atoms; the film is strained by +4.8% and +4.5% in the plane and −3.1% along its normal", "values": {"valence_offset_eV": -2.0, "conduction_offset_eV": 2.26, "work_of_separation_J_per_m2": 2.24, "shortest_distance_across_A": 2.07, "interface_dipole_eV": -0.1, "alignment": "straddling (type I), with the lower conduction edge in BaBiO₃ and the higher valence edge in BaBiO₃"}, "standard_errors": {}, "definitions": {"valence_offset_eV": "The film's valence edge less the substrate's.", "conduction_offset_eV": "The film's conduction edge less the substrate's.", "work_of_separation_J_per_m2": "The energy to part the interface into two relaxed slabs, with the film still strained.", "shortest_distance_across_A": "The shortest distance between an atom of the substrate and one of the film.", "interface_dipole_eV": "How far joining raises the film's levels against the substrate's, from where a common vacuum level puts them."}, "search": ["the learned potential PET-MAD, with D3's dispersion, relaxed 30 placings of 2 pairs of endings, and has a work of separation of 2.32 J/m² for this one", "BaBiO₃ ends, before relaxing and in one cell of its face, in O₂, O at 1.2 Å, Ba₂Bi₂ at 1.6 Å, O at 2.1 Å (the cut goes through a plane of O₄, and leaves it partly filled, with O₂)", "SrZrO₃ ends, before relaxing and in one cell of its face, in O, SrZrO at 1.5 Å, O₂ at 2.9 Å (the cut goes through a plane of O₂, and leaves it partly filled, with O)"], "other_endings": ["in the same DFT with BaBiO₃ ending in another arrangement of the same planes, which ranks 0.65 J/m² behind: valence offset −1.34 eV, conduction offset +2.92 eV, dipole +0.48 eV and work of separation 1.67 J/m², with a bare ionisation energy of 5.28 eV for BaBiO₃ and Zr–O nearest across (its joined cell's furthest atom, of O, moved 2.62 Å; less sure, for a rearranged joined cell and the start of a reaction or of mixing)"], "bonding": "shortest distance across 2.07 Å (Zr–O, the film's atom first); contacts within 1.17 times their covalent radii and 0.7 Å of both atoms' shortest: Zr–O 3.8 per nm² at 2.07–2.12 Å, O–Bi 3.8 per nm² at 2.17–2.21 Å, Sr–O 3.8 per nm² at 2.50–2.68 Å, O–Ba 3.8 per nm² at 2.69–2.78 Å", "structure": {"cell_A": [[6.133, 0.0, 0.0], [0.0, 8.656, 0.0], [0.0, 0.0, 57.6]], "symbols": "O O O Ba Bi Bi Ba O O O O O O Ba Bi Bi Ba O O O O O O Ba Bi Bi Ba O O O O O O Ba Bi Bi Ba O O O O O O Ba Bi Bi Ba O O O O O O Ba Bi Bi Ba O O O O O O Ba Bi Bi Ba O O O O O O Ba Bi Bi Ba O O O O Sr Zr O O O Sr Zr O O O Sr Zr O O O Sr Zr O O O Sr Zr O O O Sr Zr O O O Sr Zr O O O Sr Zr O O O Sr Zr O O O Sr Zr O O O Sr Zr O O O Sr Zr O O O Sr Zr O O O Sr Zr O O", "substrate_atoms": 80, "positions_from_the_learned_potential_A": [[5.37, 4.51, 7.03], [1.49, 0.1, 7.01], [3.31, 2.23, 7.97], [0.27, 6.61, 8.06], [3.51, 4.47, 7.84], [3.13, 0.16, 8.18], [0.28, 2.34, 7.96], [3.29, 6.72, 8.27], [2.09, 0.28, 9.96], [5.06, 0.22, 9.01], [1.38, 4.23, 9.61], [4.39, 4.36, 9.8], [0.04, 6.57, 10.76], [3.07, 2.46, 11.1], [0.06, 0.12, 11.14], [6.12, 4.49, 11.11], [3.08, 6.56, 11.13], [6.05, 2.41, 11.49], [4.65, 4.77, 12.61], [1.49, 4.77, 12.61], [4.55, 8.41, 12.74], [1.58, 8.41, 12.74], [3.07, 2.17, 13.77], [0.0, 6.59, 14.18], [3.07, 4.42, 14.22], [3.07, 0.09, 14.22], [0.0, 2.25, 14.27], [3.07, 6.67, 14.68], [1.58, 0.43, 15.71], [4.55, 0.43, 15.71], [1.49, 4.06, 15.84], [4.65, 4.06, 15.84], [0.0, 6.48, 16.87], [3.07, 2.24, 17.28], [0.0, 0.07, 17.32], [0.0, 4.4, 17.32], [3.07, 6.56, 17.36], [6.13, 2.32, 17.77], [4.65, 4.74, 18.8], [1.49, 4.74, 18.8], [4.55, 8.37, 18.94], [1.58, 8.37, 18.94], [3.07, 2.13, 19.97], [0.0, 6.55, 20.38], [3.07, 4.38, 20.42], [3.07, 0.05, 20.42], [0.0, 2.21, 20.46], [3.07, 6.63, 20.87], [1.58, 0.39, 21.9], [4.55, 0.39, 21.9], [1.49, 4.03, 22.04], [4.65, 4.03, 22.04], [0.0, 6.44, 23.07], [3.07, 2.21, 23.48], [0.0, 0.04, 23.52], [0.0, 4.36, 23.52], [3.07, 6.52, 23.56], [6.13, 2.28, 23.97], [4.65, 4.7, 25.0], [1.49, 4.7, 25.0], [4.55, 8.34, 25.13], [1.58, 8.34, 25.13], [3.12, 2.1, 26.16], [0.02, 6.53, 26.59], [3.04, 4.34, 26.6], [3.05, 0.02, 26.6], [6.07, 2.17, 26.63], [3.01, 6.59, 27.02], [1.51, 0.38, 27.99], [4.47, 0.28, 28.12], [1.39, 3.96, 28.17], [4.58, 4.05, 28.38], [0.03, 6.39, 29.39], [3.0, 2.16, 29.65], [0.05, 0.01, 29.73], [0.03, 4.32, 29.75], [3.22, 6.49, 29.67], [0.05, 2.28, 30.28], [1.73, 4.63, 31.04], [4.75, 8.28, 31.47], [4.52, 8.65, 50.59], [5.61, 6.5, 49.66], [3.03, 0.0, 49.39], [2.98, 6.49, 49.21], [0.91, 8.65, 48.67], [4.21, 8.65, 47.83], [3.36, 6.49, 46.62], [0.02, 0.0, 46.83], [6.0, 6.49, 46.76], [4.61, 8.65, 45.37], [1.54, 8.65, 45.37], [0.01, 6.49, 43.95], [3.08, 8.65, 43.95], [3.08, 6.49, 43.95], [1.54, 8.65, 42.53], [4.61, 8.65, 42.53], [3.08, 6.49, 41.12], [0.01, 8.65, 41.12], [0.01, 6.49, 41.12], [4.61, 8.65, 39.7], [1.54, 8.65, 39.7], [0.01, 6.49, 38.28], [3.08, 8.65, 38.28], [3.08, 6.49, 38.28], [1.54, 8.65, 36.86], [4.61, 8.65, 36.86], [3.41, 6.49, 35.5], [0.03, 0.03, 35.43], [6.03, 6.48, 35.36], [4.4, 0.2, 34.24], [1.27, 0.19, 33.81], [0.28, 6.51, 32.56], [3.1, 8.63, 32.64], [2.91, 6.47, 33.04], [1.83, 8.35, 31.04], [4.52, 4.32, 50.59], [5.61, 2.17, 49.66], [3.03, 4.33, 49.39], [2.98, 2.16, 49.21], [0.91, 4.32, 48.67], [4.21, 4.32, 47.83], [3.36, 2.16, 46.62], [0.02, 4.33, 46.83], [6.0, 2.16, 46.76], [4.61, 4.33, 45.37], [1.54, 4.33, 45.37], [0.01, 2.16, 43.95], [3.08, 4.33, 43.95], [3.08, 2.16, 43.95], [1.54, 4.33, 42.53], [4.61, 4.33, 42.53], [3.08, 2.16, 41.12], [0.01, 4.33, 41.12], [0.01, 2.16, 41.12], [4.61, 4.33, 39.7], [1.54, 4.33, 39.7], [0.01, 2.16, 38.28], [3.08, 4.33, 38.28], [3.08, 2.16, 38.28], [1.54, 4.33, 36.86], [4.61, 4.33, 36.86], [3.31, 2.16, 35.51], [0.04, 4.3, 35.43], [6.04, 2.17, 35.62], [4.42, 4.13, 34.19], [1.31, 4.11, 33.83], [5.95, 2.17, 32.76], [3.08, 4.34, 32.64], [3.21, 2.17, 32.43], [4.76, 4.66, 31.38]], "relaxed_positions_A": [[5.37, 4.51, 7.03], [1.49, 0.1, 7.01], [3.31, 2.23, 7.97], [0.27, 6.61, 8.06], [3.51, 4.47, 7.84], [3.13, 0.16, 8.18], [0.28, 2.34, 7.96], [3.29, 6.72, 8.27], [2.09, 0.28, 9.96], [5.06, 0.22, 9.01], [1.38, 4.23, 9.61], [4.39, 4.36, 9.8], [0.04, 6.57, 10.76], [3.07, 2.46, 11.1], [0.06, 0.12, 11.14], [6.12, 4.49, 11.11], [3.08, 6.56, 11.13], [6.05, 2.41, 11.49], [4.65, 4.77, 12.61], [1.49, 4.77, 12.61], [4.55, 8.41, 12.74], [1.58, 8.41, 12.74], [3.07, 2.17, 13.77], [0.0, 6.59, 14.18], [3.07, 4.42, 14.22], [3.07, 0.09, 14.22], [0.0, 2.25, 14.27], [3.07, 6.67, 14.68], [1.58, 0.43, 15.71], [4.55, 0.43, 15.71], [1.49, 4.06, 15.84], [4.65, 4.06, 15.84], [0.0, 6.48, 16.87], [3.07, 2.24, 17.28], [0.0, 0.07, 17.32], [0.0, 4.4, 17.32], [3.07, 6.56, 17.36], [6.13, 2.32, 17.77], [4.65, 4.74, 18.8], [1.49, 4.74, 18.8], [4.55, 8.37, 18.94], [1.58, 8.37, 18.94], [3.07, 2.13, 19.97], [0.0, 6.55, 20.38], [3.07, 4.38, 20.42], [3.07, 0.05, 20.42], [0.0, 2.21, 20.46], [3.07, 6.63, 20.87], [1.58, 0.39, 21.9], [4.55, 0.39, 21.9], [1.49, 4.03, 22.04], [4.65, 4.03, 22.04], [0.0, 6.44, 23.07], [3.07, 2.21, 23.48], [0.0, 0.04, 23.52], [0.0, 4.36, 23.52], [3.07, 6.52, 23.56], [6.13, 2.28, 23.97], [4.65, 4.7, 25.0], [1.49, 4.7, 25.0], [4.55, 8.34, 25.13], [1.58, 8.34, 25.13], [3.12, 2.1, 26.14], [0.01, 6.54, 26.6], [3.04, 4.34, 26.61], [3.05, 0.02, 26.6], [6.07, 2.16, 26.64], [3.02, 6.59, 27.03], [1.51, 0.39, 27.99], [4.49, 0.3, 28.11], [1.4, 3.96, 28.16], [4.59, 4.04, 28.36], [0.03, 6.39, 29.38], [3.01, 2.16, 29.66], [0.05, 0.0, 29.75], [0.03, 4.31, 29.75], [3.22, 6.49, 29.69], [0.06, 2.27, 30.28], [1.74, 4.63, 31.04], [4.74, 8.29, 31.46], [4.52, 8.65, 50.59], [5.62, 6.5, 49.66], [3.03, 0.0, 49.39], [2.99, 6.49, 49.21], [0.92, 8.65, 48.67], [4.22, 8.65, 47.83], [3.37, 6.49, 46.62], [0.03, -0.0, 46.83], [6.01, 6.49, 46.75], [4.62, 8.65, 45.37], [1.55, 8.65, 45.37], [0.02, 6.49, 43.95], [3.08, 8.65, 43.95], [3.08, 6.49, 43.95], [1.55, 8.65, 42.53], [4.62, 8.65, 42.53], [3.08, 6.49, 41.12], [0.02, 8.65, 41.12], [0.02, 6.49, 41.12], [4.62, 8.65, 39.7], [1.55, 8.65, 39.7], [0.02, 6.49, 38.28], [3.08, 8.65, 38.28], [3.08, 6.49, 38.28], [1.55, 8.65, 36.86], [4.62, 8.65, 36.86], [3.42, 6.5, 35.51], [0.04, 0.03, 35.44], [6.05, 6.48, 35.36], [4.41, 0.19, 34.23], [1.27, 0.18, 33.81], [0.27, 6.51, 32.58], [3.09, 8.64, 32.65], [2.92, 6.47, 33.04], [1.83, 8.37, 31.03], [4.52, 4.32, 50.59], [5.62, 2.17, 49.66], [3.03, 4.33, 49.39], [2.99, 2.16, 49.21], [0.92, 4.32, 48.67], [4.22, 4.32, 47.83], [3.37, 2.16, 46.62], [0.03, 4.33, 46.83], [6.01, 2.16, 46.75], [4.62, 4.32, 45.37], [1.55, 4.32, 45.37], [0.02, 2.16, 43.95], [3.08, 4.32, 43.95], [3.08, 2.16, 43.95], [1.55, 4.32, 42.53], [4.62, 4.32, 42.53], [3.08, 2.16, 41.12], [0.02, 4.32, 41.12], [0.02, 2.16, 41.12], [4.62, 4.32, 39.7], [1.55, 4.32, 39.7], [0.02, 2.16, 38.28], [3.08, 4.32, 38.28], [3.08, 2.16, 38.28], [1.55, 4.32, 36.86], [4.62, 4.32, 36.86], [3.32, 2.16, 35.52], [0.05, 4.3, 35.44], [6.06, 2.16, 35.6], [4.44, 4.13, 34.17], [1.32, 4.11, 33.83], [5.95, 2.16, 32.77], [3.07, 4.34, 32.66], [3.2, 2.17, 32.44], [4.75, 4.66, 31.36]], "largest_force_eV_per_A": 0.039}, "notes_on_the_results": {"warnings": ["BaBiO₃'s bare levels, and so the dipole, are those of its partly filled plane, and may be far from a real surface's. So may the line-up, where the crystals hardly bond.", "In the slab of SrZrO₃, the elements' potentials have shifted from the bulk's by amounts that differ by 0.49 eV, and their mean places its edges.", "SrZrO₃'s bare levels, and so the dipole, are those of its partly filled plane, and may be far from a real surface's. So may the line-up, where the crystals hardly bond.", "The joined cell has rearranged, moving an atom of O in SrZrO₃ by 2.8 Å, and another search could end elsewhere."]}, "run_times": ["structure search with the learned potential PET-MAD and D3 (150 atoms): 441 s on 16 vCPUs (AMD EPYC).", "r²SCAN+rVV10 potentials and edges of a bulk crystal in our DFT code, 2 runs (5 to 10 atoms): 4 to 6 s each on 16 vCPUs (AMD EPYC, Intel Xeon).", "HSE06 band edges of a bulk crystal in our DFT code, 2 runs (5 to 10 atoms): 7 to 16 s each on 16 vCPUs (AMD EPYC).", "r²SCAN+rVV10 relaxation of a slab in our DFT code, 5 runs (70 to 150 atoms): 56 to 833 s each on 16 vCPUs (AMD EPYC, Intel Xeon).", "r²SCAN+rVV10 single point of a slab in our DFT code, 5 runs (70 to 150 atoms): 71 to 340 s each on 16 vCPUs (AMD EPYC, Intel Xeon)."]}